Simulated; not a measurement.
{"formula": "AgZn2GaTe4", "space_group": "I-42m", "property": "infrared spectrum", "method": {"name": "r²SCAN+rVV10, from the harmonic vibrations at Γ and the Born charges, with the response to a field in r²SCAN", "program": "dft", "known_error": "In our tests of r²SCAN on 200 measured infrared and Raman lines of 41 crystals, half of the frequencies were within 1.6% and nine in ten within 7%, soft ones worst, but no intensity was compared with a measurement."}, "notes": ["By symmetry, the optical modes are 2A1 + 2B1, seen in Raman spectra alone; 4B2 + 6E, seen in both Raman and infrared spectra; and A2, seen in neither.", "Only a few kinds of bond are examined in naming a mode's motion, so it may also stretch others.", "The lines are at their harmonic, transverse frequencies. Stability away from Γ wasn't calculated. Intensities are areas, averaged over directions and for a mole of the formula as it's written. A relative one has the largest as 100, and is null where symmetry forbids the line. Brackets give the direction of the field that is absorbed. Only the main shares of the kinetic energy are given.", "The values leave out spin–orbit coupling.", "The remaining notes are on the crystal's structure and ground state.", "r²SCAN+rVV10 puts Cu's and Ag's filled d levels too high, so such a compound's gap is typically 0.6 to 1.1 eV too narrow, and can close.", "With spin–orbit coupling a gap in r²SCAN+rVV10 is usually too narrow, so it needn't be nearer the real one than the gap without."], "caution": "Some of these results are doubtful; see the notes after them.", "structure": {"cell": {"a": 6.201, "c": 12.104}, "sites": [["Ag", "2a", 0, 0, 0], ["Zn", "4d", 0, 0.5, 0.25], ["Ga", "2b", 0, 0, 0.5], ["Te", "8i", 0.2411, 0.2411, 0.3717]], "relaxed_in": "r²SCAN+rVV10", "starting_structure": "a guess, made by putting other elements into a structure that a learned potential had relaxed, and scaling its cell"}, "values": {"infrared_active_lines": 10, "strongest_line_cm-1": 177, "its_intensity_km_per_mol": 346, "total_intensity_km_per_mol": 1032, "highest_polar_longitudinal_frequency_cm-1": 220, "lines": [{"frequency_cm-1": 41, "symmetry": "E (⊥ c)", "relative_intensity": 0, "raman_active": true, "kinetic_energy": "Te 47%, Ag 33%, Zn 20%"}, {"frequency_cm-1": 60, "symmetry": "B2 (∥ c)", "relative_intensity": 0, "raman_active": true, "kinetic_energy": "Ag 50%, Te 34%, Ga 15%"}, {"frequency_cm-1": 65, "symmetry": "B1", "relative_intensity": null, "raman_active": true, "kinetic_energy": "Zn 57%, Te 43%"}, {"frequency_cm-1": 71, "symmetry": "E (⊥ c)", "relative_intensity": 0, "raman_active": true, "kinetic_energy": "Te 54%, Zn 23%, Ga 20%"}, {"frequency_cm-1": 129, "symmetry": "A2", "relative_intensity": null, "raman_active": false, "kinetic_energy": "Te 100%"}, {"frequency_cm-1": 130, "symmetry": "E (⊥ c)", "relative_intensity": 12, "raman_active": true, "kinetic_energy": "Ag 49%, Te 32%, Zn 17%"}, {"frequency_cm-1": 132, "symmetry": "A1", "relative_intensity": null, "raman_active": true, "kinetic_energy": "Te 100%"}, {"frequency_cm-1": 140, "symmetry": "B2 (∥ c)", "relative_intensity": 10, "raman_active": true, "kinetic_energy": "Te 53%, Ag 37%"}, {"frequency_cm-1": 145, "symmetry": "A1", "relative_intensity": null, "raman_active": true, "kinetic_energy": "Te 100%"}, {"frequency_cm-1": 172, "symmetry": "E (⊥ c)", "relative_intensity": 0, "raman_active": true, "kinetic_energy": "Zn 65%, Te 33%", "motion": "stretches Zn–Te"}, {"frequency_cm-1": 174, "symmetry": "B2 (∥ c)", "relative_intensity": 55, "raman_active": true, "kinetic_energy": "Zn 80%, Te 20%", "motion": "stretches Zn–Te"}, {"frequency_cm-1": 176, "symmetry": "B1", "relative_intensity": null, "raman_active": true, "kinetic_energy": "Te 57%, Zn 43%", "motion": "stretches Zn–Te"}, {"frequency_cm-1": 177, "symmetry": "E (⊥ c)", "relative_intensity": 100, "raman_active": true, "kinetic_energy": "Zn 58%, Te 42%", "motion": "stretches Zn–Te"}, {"frequency_cm-1": 203, "symmetry": "E (⊥ c)", "relative_intensity": 85, "raman_active": true, "kinetic_energy": "Ga 68%, Te 31%", "motion": "stretches Ga–Te"}, {"frequency_cm-1": 210, "symmetry": "B2 (∥ c)", "relative_intensity": 35, "raman_active": true, "kinetic_energy": "Ga 67%, Te 31%", "motion": "stretches Ga–Te"}]}, "ground_state": {"method": "r²SCAN+rVV10", "program": "dft", "energy_above_hull_meV_per_atom": 5, "magnetic_order": "none"}, "notes_on_the_results": {"notes": ["The second strongest line, at 203 cm⁻¹, is 85% as strong as the strongest, so a small error could make them change places.", "The Born charges, as means over directions and each element's atoms, are 0.98 for Ag, 2.07 for Zn, 2.54 for Ga and −1.91 for Te. A line's dipole needn't follow from the mean Born charges, since their principal values run from −2.23 to −1.42 for Te."]}, "run_times": {"this_property": ["r²SCAN+rVV10 finite-difference Γ-point phonons with their ground state (8 atoms, 5×5×5 k-mesh): 62 s on 16 vCPUs (AMD EPYC).", "r²SCAN DFPT permittivity and Born charges with their ground state (8 atoms, 5×5×5 k-mesh, further k-points of its own for the field's response): 54 s on 16 vCPUs (AMD EPYC).", "Together these used 31 vCPU-minutes."]}}